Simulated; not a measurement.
{"formula": "Sc6BS5", "space_group": "C2/m", "property": "plasma frequency and Fermi velocity", "method": {"name": "r²SCAN", "program": "The DFT code and BoltzTraP2 26.3.1", "known_error": "In our tests on 28 metals, its plasma frequencies missed the measured ones by 13% in the median and were mostly too high, most of all in the magnets Fe and FeSn, at 1.7 and 2.6 times the measured."}, "notes": ["BoltzTraP2 interpolated the bands from 2114 irreducible k-points. The sums over the Fermi surface are at 300 K, without spin–orbit coupling. The plasma frequency is Drude's, unscreened. All electrons are taken to have one mean free path λ, which isn't calculated. Correlations that make electrons heavier are left out."], "structure": {"cell": {"a": 6.346, "b": 10.977, "c": 6.351, "beta": 109.42}, "sites": [["Sc", "4i", 0.2287, 0, 0.7671], ["Sc", "8j", 0.2307, 0.1537, 0.2321], ["B", "2a", 0, 0, 0], ["S", "2d", 0, 0.5, 0.5], ["S", "4g", 0, 0.334, 0], ["S", "4h", 0, 0.1717, 0.5]], "relaxed_in": "r²SCAN", "starting_structure": "a guess, made by putting other elements into another crystal's structure, and relaxing or resizing it with learned potentials"}, "values": {"plasma_frequency_eV": 4.21, "rms_fermi_velocity_1e5_m_per_s": 5.57, "resistivity_times_mean_free_path_1e-16_ohm_m2": 15.9, "lowest_plasma_frequency_eV": 4.1, "highest_plasma_frequency_eV": 4.33, "resistivity_times_mean_free_path_along_best_axis_1e-16_ohm_m2": 14.8, "resistivity_times_mean_free_path_along_worst_axis_1e-16_ohm_m2": 17.0}, "ground_state": {"method": "r²SCAN", "program": "dft", "energy_above_hull_meV_per_atom": 0, "magnetic_order": "none"}, "notes_on_the_results": {"notes": ["The plasma frequency is 4.33 eV along b, 4.21 at 13° from the normal to the bc plane and 4.10 at 13° from c, with a root mean square of 4.21. On their own k-mesh, these sums have 0.38 states per eV and atom at the Fermi level.", "The resistivity times λ is 14.8 × 10⁻¹⁶ Ω m² along b, 16.1 at 7° from [101] and 17.0 at 7° from [10−1], with a harmonic mean of 15.9."]}, "run_times": {"this_property": ["r²SCAN single point with band energies, 7 runs (12 atoms, 6×6×6 k-mesh): from 14 s (bands at 109 k-points) to 60 s (bands at 2,114 k-points) on 16 vCPUs (AMD EPYC), summing to 2.9 min.", "BoltzTraP2, band interpolation and Boltzmann transport, 4 runs (12 atoms, 4 bands): from 4 s (109 irreducible k-points) to 21 s (2,114 irreducible k-points) on 4 vCPUs (Intel Xeon), summing to 34 s.", "Together these used 48 vCPU-minutes."]}}